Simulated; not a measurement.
{"series": "Adsorption of the compounds MMe3 on bare rutile SnO₂(110)", "what_changes": "the central atom M", "about": "These values are gathered from the members' own records, and the series may have further members that aren't given here. A pair of members is compared in the methods that have both. The methods disagree on it if two put it in opposite orders, each by more than any stated margin, and it's otherwise too close to tell if one is within that margin. Signs are counted likewise. A percentage is null where the mean size is within the margin. Agreement between methods doesn't show that they're right.", "quantities": [{"quantity": "adsorption energy, in eV", "methods_and_checks": ["Plane-wave PAW DFT, with one adsorbate in a periodic slab's cell. A learned potential proposed the poses, r²SCAN+rVV10 relaxed the best, and the other functionals took its lowest structure, which they relaxed again on metals and left as it was elsewhere, so another form may be lower in them. Each value is for the lowest structure found in which the adsorbate stays whole, counted from the clean slab and the free adsorbate, and is negative for binding. A member that reacted in every start, or in effect in its lowest structure, is missing. Reactions weren't searched for and no barrier was calculated, so a member with no remark on a lower product may be only metastable too. Members can also differ in their cell, as each one's coverage shows, and unlike surfaces in their slab's thickness and in how fully they're ended."], "members": [{"member": "AlMe3", "note": "0.8 per nm²; C partly bonded to the surface's Sn at 2.75 Å; counted from the monomer, though its vapour can be largely dimers; the search also met a lower product of a reaction, at -3.92 eV in r²SCAN+rVV10; that product may have a partly filled band, so its energy may depend more than usual on the coverage; its class is unchecked against measurements; its own record has a doubt. ", "r²SCAN+rVV10": -1.3, "rev-vdW-DF2": -1.0, "RPBE-D3": -0.87, "HSE06-D3": -1.33, "ωB97M-V": -1.34}, {"member": "GaMe3", "note": "0.8 per nm²; C partly bonded to the surface's Sn at 2.77 Å; the search also met a lower product of a reaction, at -3.10 eV in r²SCAN+rVV10; that product may have a partly filled band, so its energy may depend more than usual on the coverage; its class is unchecked against measurements; its own record has a doubt", "r²SCAN+rVV10": -1.25, "rev-vdW-DF2": -0.95, "RPBE-D3": -0.86, "HSE06-D3": -1.3, "ωB97M-V": -1.28}], "agreement": {"margin": 0.05, "all methods": {"on_each_member's_sign": {"agree": 2, "disagree": 0}, "on_each_pair's_order": {"agree": 0, "disagree": 0, "too_close_to_tell": 1}}, "rev-vdW-DF2 against r²SCAN+rVV10": {"on_each_member's_sign": {"agree": 2, "disagree": 0}, "on_each_pair's_order": {"agree": 0, "disagree": 0, "too_close_to_tell": 1}, "mean_difference": 0.3, "mean_absolute_difference_as_percent_of_the_mean_size": 23.5, "mean_absolute_difference_in_changes_between_members_as_percent_of_their_mean_size": 0.0}, "RPBE-D3 against r²SCAN+rVV10": {"on_each_member's_sign": {"agree": 2, "disagree": 0}, "on_each_pair's_order": {"agree": 0, "disagree": 0, "too_close_to_tell": 1}, "mean_difference": 0.41, "mean_absolute_difference_as_percent_of_the_mean_size": 32.2, "mean_absolute_difference_in_changes_between_members_as_percent_of_their_mean_size": 80.0}, "HSE06-D3 against r²SCAN+rVV10": {"on_each_member's_sign": {"agree": 2, "disagree": 0}, "on_each_pair's_order": {"agree": 0, "disagree": 0, "too_close_to_tell": 1}, "mean_difference": -0.04, "mean_absolute_difference_as_percent_of_the_mean_size": 3.1, "mean_absolute_difference_in_changes_between_members_as_percent_of_their_mean_size": 40.0}, "ωB97M-V against r²SCAN+rVV10": {"on_each_member's_sign": {"agree": 2, "disagree": 0}, "on_each_pair's_order": {"agree": 0, "disagree": 0, "too_close_to_tell": 1}, "mean_difference": -0.035, "mean_absolute_difference_as_percent_of_the_mean_size": 2.7, "mean_absolute_difference_in_changes_between_members_as_percent_of_their_mean_size": 20.0}}}]}